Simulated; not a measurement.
{"material": "Fm-3m HfO₂(110) on F-43m ZnTe(110)", "family": "junctions of semiconductors and insulators", "design": {"substrate": "ZnTe", "film": "HfO2 Fm-3m", "fit": 1}, "method": "One abrupt interface between two stoichiometric slabs in vacuum, at 0 K, with the film strained to the substrate. Indices are on the axes of each space group's standard setting. Each crystal was relaxed beforehand in r²SCAN+rVV10 in VASP. The learned potential PET-MAD ranked its faces and endings, and with D3 chose the arrangement, and but for magnetic metals and some other magnets set the film's thinning and inner displacements and each slab's far face, which DFT holds as they are. r²SCAN+rVV10 in our DFT code (PAW, 480 eV, dipole correction) relaxed up to 6 Å on each side of the interface, and the same atoms of each slab alone, for up to three pairs of endings. The values are those of the pair with the highest work of separation less the cost of its two cuts, which is the potential's less what the bare slabs gain in DFT. Band edges are those of the unstrained bulk crystals in HSE06, plus any spin–orbit shift from r²SCAN in VASP, lined up by the atoms' potentials in each slab's middle, and followed to the interface along any field there.", "check_against_measurements": {"summary": "The valence offsets were compared with published measurements on 103 pairs, whatever face was measured, and the conduction offsets on 40, many of them derived from measured gaps. They were 0.91 and 0.93 eV off (root mean square). Half of the valence offsets were within 0.38 eV, but 19 missed by over 1 eV, and the worst by 3.9 eV. Sorted afterwards, those with a face that is said to be made neutral by a partly filled plane, or with a warning of a field, did no better than predicting no change, and those with a gap of over 6 eV were about 1.2 eV off. The work and the dipole are unchecked. About a fifth of the library was added after this comparison: most of its magnets, ordered alloys and semimetals, every crystal of over 24 atoms, and those with Pr, Nd or a noble gas.", "properties": {"valence offset": {"bar": "missed, with a mean error in a change of 0.92 eV, against a bar of 0.35 and 1.76 for predicting no change", "least_change_taken_as_resolved": "0.95 eV"}, "conduction offset": {"bar": "missed, with a mean error in a change of 0.70 eV, against a bar of 0.35 and 1.42 for predicting no change", "least_change_taken_as_resolved": "0.95 eV"}}}, "known_limit": "Our DFT code often warns that a k-mesh, which is shifted off Γ, lacks the crystal's symmetry. For 107 bulk crystals with that warning, the HSE06 gaps were within 0.1 eV of VASP's. Its effect on the slabs is untested.", "warnings": ["Nothing tests how far the two crystals would react in time, or whether this interface could be grown. Other faces, endings or oxygen contents can give very different values."], "caution": "Some of these results are doubtful; see the notes after them.", "substrate": {"formula": "ZnTe", "space_group": "F-43m", "lattice_lengths_A": [6.085, 6.085, 6.085], "face": "(110)", "cells_in_the_ending": 1, "outer_planes_before_relaxing": "ZnTe, ZnTe at 2.2 Å", "on_the_relaxed_bare_face": "each element's outermost atom lies at a depth of 0.0 Å for Te and 0.7 Å for Zn", "hse06_gap_eV": 2.03, "r2scan_rvv10_gap_without_spin_orbit_coupling_eV": 1.83, "spin_orbit_coupling_included": true, "bare_ionisation_energy_eV": 5.37, "bare_electron_affinity_eV": 3.34}, "film": {"formula": "HfO2", "space_group": "Fm-3m", "lattice_lengths_A": [5.038, 5.038, 5.038], "face": "(110)", "cells_in_the_ending": 1, "outer_planes_before_relaxing": "HfO₂, HfO₂ at 1.8 Å", "on_the_relaxed_bare_face": "each element's outermost atom lies at a depth of 0.0 Å for O and 0.3 Å for Hf", "note": "The lattice lengths are the unstrained crystal's, and the bare levels the strained film's.", "hse06_gap_eV": 5.43, "r2scan_rvv10_gap_without_spin_orbit_coupling_eV": 4.29, "spin_orbit_coupling_included": true, "bare_ionisation_energy_eV": 6.51, "bare_electron_affinity_eV": 1.08}, "fit": "3 cells of HfO₂(110) on 2 of ZnTe(110), with [1-1-2] along [001], in 52.4 Å² and 135 atoms; the film is strained by −1.4% and −1.4% in the plane and +1.4% along its normal", "values": {"valence_offset_eV": -2.59, "conduction_offset_eV": 0.81, "work_of_separation_J_per_m2": 0.8, "shortest_distance_across_A": 1.85, "interface_dipole_eV": -1.45, "alignment": "straddling (type I), with the lower conduction edge in ZnTe and the higher valence edge in ZnTe"}, "standard_errors": {}, "definitions": {"valence_offset_eV": "The film's valence edge less the substrate's.", "conduction_offset_eV": "The film's conduction edge less the substrate's.", "work_of_separation_J_per_m2": "The energy to part the interface into two relaxed slabs, with the film still strained.", "shortest_distance_across_A": "The shortest distance between an atom of the substrate and one of the film.", "interface_dipole_eV": "How far joining raises the film's levels against the substrate's, from where a common vacuum level puts them."}, "search": ["the learned potential PET-MAD, with D3's dispersion, relaxed 32 placings, and has a work of separation of 0.89 J/m² for this one", "ZnTe ends, before relaxing and in one cell of its face, in ZnTe, ZnTe at 2.2 Å", "HfO₂ ends, before relaxing and in one cell of its face, in HfO₂, HfO₂ at 1.8 Å"], "other_endings": [], "bonding": "shortest distance across 1.85 Å (O–Zn, the film's atom first); contacts within 1.17 times their covalent radii and 0.7 Å of both atoms' shortest: O–Zn 1.9 per nm² at 1.85 Å, Hf–Te 3.8 per nm² at 3.17 Å", "structure": {"cell_A": [[0.0, 6.085, 0.0], [-8.606, 0.0, 0.0], [0.0, 0.0, 51.84]], "symbols": "Zn Te Zn Te Zn Te Zn Te Zn Te Zn Te Zn Te Zn Te Zn Te Zn Te Zn Te Zn Te Zn Te Zn Te Zn Te Zn Te Zn Te Zn Te Hf O O Hf O O Hf O O Hf O O Hf O O Hf O O Hf O O Hf O O Hf O O Hf O O Hf O O Hf O O Hf O O Hf O O Hf O O Hf O O Hf O O Hf O O Hf O O Hf O O Hf O O Hf O O Hf O O Hf O O Hf O O Hf O O Hf O O Hf O O Hf O O Hf O O Hf O O Hf O O Hf O O", "substrate_atoms": 36, "positions_from_the_learned_potential_A": [[-4.31, 5.62, 7.43], [-2.15, 4.4, 6.7], [-2.15, 3.06, 8.96], [-4.31, 1.53, 9.07], [-4.3, 6.07, 11.21], [-2.15, 4.55, 11.17], [-2.15, 3.04, 13.34], [-4.3, 1.52, 13.34], [-4.3, 0.0, 15.49], [-2.15, 4.56, 15.49], [-2.15, 3.04, 17.64], [-4.3, 1.52, 17.64], [-4.32, 6.07, 19.78], [-2.15, 4.56, 19.79], [-2.09, 3.0, 21.95], [-4.3, 1.55, 21.91], [-4.32, 5.64, 23.55], [-2.16, 4.4, 24.13], [-0.01, 5.62, 7.43], [-6.46, 4.4, 6.7], [-6.46, 3.06, 8.96], [-0.0, 1.53, 9.07], [-8.61, 6.07, 11.21], [-6.45, 4.55, 11.17], [-6.45, 3.04, 13.34], [0.0, 1.52, 13.34], [0.0, 0.0, 15.49], [-6.45, 4.56, 15.49], [-6.45, 3.04, 17.64], [0.0, 1.52, 17.64], [-8.58, 6.05, 19.75], [-6.44, 4.51, 19.84], [-6.49, 3.02, 22.1], [-8.59, 1.49, 21.84], [-0.09, 6.03, 23.97], [-6.53, 4.56, 24.31], [-8.5, 1.47, 44.88], [-6.36, 1.45, 45.13], [-4.89, 3.53, 45.14], [-5.63, 2.48, 43.45], [-6.35, 4.51, 43.28], [-4.92, 0.45, 43.28], [-5.63, 5.54, 41.41], [-6.33, 1.5, 41.48], [-4.9, 3.51, 41.48], [-5.63, 2.49, 39.67], [-3.47, 2.5, 39.67], [-7.78, 2.48, 39.67], [-5.63, 5.53, 37.87], [-6.34, 1.48, 37.87], [-4.91, 3.5, 37.87], [-5.63, 2.49, 36.06], [-3.47, 2.5, 36.06], [-4.91, 0.45, 36.06], [-5.63, 5.53, 34.25], [-6.34, 1.48, 34.25], [-4.91, 3.5, 34.25], [-5.63, 2.49, 32.45], [-3.47, 2.5, 32.45], [-4.91, 0.45, 32.45], [-5.61, 5.53, 30.68], [-6.35, 1.37, 30.62], [-5.05, 3.43, 30.54], [-5.6, 2.43, 28.71], [-3.38, 2.59, 28.89], [-4.72, 0.5, 28.84], [-5.4, 5.53, 27.15], [-6.46, 1.19, 27.12], [-4.81, 3.49, 27.09], [-2.76, 3.5, 44.88], [-0.63, 3.47, 45.13], [-7.76, 5.55, 45.14], [-8.5, 4.51, 43.45], [-0.61, 0.45, 43.28], [-7.78, 2.48, 43.28], [-8.49, 1.48, 41.41], [-0.59, 3.52, 41.48], [-7.77, 5.54, 41.48], [-8.49, 4.52, 39.67], [-6.34, 4.53, 39.67], [-2.05, 4.51, 39.67], [-8.49, 1.48, 37.87], [-0.6, 3.51, 37.87], [-7.78, 5.52, 37.87], [-8.49, 4.52, 36.06], [-6.34, 4.53, 36.06], [-7.78, 2.48, 36.06], [-8.49, 1.48, 34.25], [-0.6, 3.51, 34.25], [-7.78, 5.52, 34.25], [-8.49, 4.52, 32.45], [-6.34, 4.53, 32.45], [-7.78, 2.48, 32.45], [-8.46, 1.46, 30.66], [-0.69, 3.45, 30.63], [-7.86, 5.48, 30.67], [-8.55, 4.5, 28.96], [-6.44, 4.74, 28.66], [-7.69, 2.6, 28.93], [-8.5, 1.82, 26.97], [-0.48, 3.82, 27.07], [-8.51, 1.33, 25.16], [-5.63, 5.53, 44.88], [-3.49, 5.5, 45.13], [-2.02, 1.5, 45.14], [-2.76, 0.45, 43.45], [-3.48, 2.48, 43.28], [-2.05, 4.5, 43.28], [-2.76, 3.51, 41.41], [-3.46, 5.55, 41.48], [-2.04, 1.48, 41.48], [-2.76, 0.46, 39.67], [-0.6, 0.47, 39.67], [-4.91, 0.45, 39.67], [-2.76, 3.5, 37.87], [-3.47, 5.54, 37.87], [-2.05, 1.47, 37.87], [-2.76, 0.46, 36.06], [-0.6, 0.47, 36.06], [-2.05, 4.51, 36.06], [-2.76, 3.5, 34.25], [-3.47, 5.54, 34.25], [-2.05, 1.47, 34.25], [-2.76, 0.46, 32.45], [-0.6, 0.47, 32.45], [-2.05, 4.51, 32.45], [-2.83, 3.54, 30.7], [-3.57, 5.42, 30.8], [-1.99, 1.29, 30.54], [-2.59, 0.64, 28.59], [-0.39, 0.45, 28.53], [-2.08, 4.67, 28.91], [-2.7, 3.66, 27.21], [-3.4, 5.63, 26.91], [-2.01, 1.74, 26.99]], "relaxed_positions_A": [[-4.31, 5.62, 7.43], [-2.15, 4.4, 6.7], [-2.15, 3.06, 8.96], [-4.31, 1.53, 9.07], [-4.3, 6.07, 11.21], [-2.15, 4.55, 11.17], [-2.15, 3.04, 13.34], [-4.3, 1.52, 13.34], [-4.3, 0.0, 15.49], [-2.15, 4.56, 15.49], [-2.15, 3.04, 17.64], [-4.3, 1.52, 17.64], [-4.32, 6.07, 19.77], [-2.16, 4.56, 19.81], [-2.1, 2.99, 21.95], [-4.3, 1.53, 21.93], [-4.28, 5.65, 23.58], [-2.13, 4.39, 24.16], [-0.01, 5.62, 7.43], [-6.46, 4.4, 6.7], [-6.46, 3.06, 8.96], [-0.0, 1.53, 9.07], [-8.61, 6.07, 11.21], [-6.45, 4.55, 11.17], [-6.45, 3.04, 13.34], [0.0, 1.52, 13.34], [0.0, 0.0, 15.49], [-6.45, 4.56, 15.49], [-6.45, 3.04, 17.64], [0.0, 1.52, 17.64], [-8.58, 6.04, 19.73], [-6.44, 4.52, 19.85], [-6.48, 3.01, 22.07], [-8.59, 1.48, 21.84], [-0.04, 6.02, 23.95], [-6.49, 4.54, 24.35], [-8.52, 1.48, 44.89], [-6.38, 1.46, 45.14], [-4.91, 3.54, 45.15], [-5.64, 2.5, 43.46], [-6.37, 4.52, 43.3], [-4.93, 0.46, 43.29], [-5.64, 5.55, 41.42], [-6.34, 1.51, 41.5], [-4.92, 3.52, 41.49], [-5.64, 2.51, 39.69], [-3.48, 2.51, 39.69], [-7.8, 2.5, 39.69], [-5.64, 5.55, 37.88], [-6.35, 1.5, 37.88], [-4.93, 3.51, 37.88], [-5.64, 2.51, 36.07], [-3.48, 2.51, 36.07], [-4.93, 0.47, 36.07], [-5.64, 5.55, 34.27], [-6.35, 1.5, 34.27], [-4.93, 3.51, 34.27], [-5.64, 2.51, 32.46], [-3.48, 2.51, 32.46], [-4.93, 0.47, 32.46], [-5.63, 5.54, 30.67], [-6.38, 1.37, 30.64], [-5.08, 3.43, 30.56], [-5.61, 2.44, 28.71], [-3.38, 2.61, 28.89], [-4.71, 0.51, 28.87], [-5.41, 5.56, 27.15], [-6.46, 1.23, 27.15], [-4.81, 3.53, 27.12], [-2.78, 3.51, 44.89], [-0.64, 3.49, 45.14], [-7.78, 5.57, 45.15], [-8.51, 4.53, 43.46], [-0.63, 0.46, 43.3], [-7.8, 2.49, 43.29], [-8.51, 1.49, 41.42], [-0.61, 3.54, 41.5], [-7.79, 5.55, 41.49], [-8.51, 4.53, 39.69], [-6.35, 4.54, 39.69], [-2.06, 4.53, 39.69], [-8.51, 1.49, 37.88], [-0.61, 3.53, 37.88], [-7.8, 5.54, 37.88], [-8.51, 4.53, 36.07], [-6.35, 4.54, 36.07], [-7.8, 2.5, 36.07], [-8.51, 1.49, 34.27], [-0.61, 3.53, 34.27], [-7.8, 5.54, 34.27], [-8.51, 4.53, 32.46], [-6.35, 4.54, 32.46], [-7.8, 2.5, 32.46], [-8.49, 1.47, 30.64], [-0.73, 3.44, 30.64], [-7.89, 5.48, 30.69], [-8.57, 4.52, 28.97], [-6.47, 4.79, 28.68], [-7.69, 2.64, 28.96], [-8.51, 1.85, 26.97], [-0.49, 3.85, 27.08], [-8.52, 1.28, 25.21], [-5.65, 5.54, 44.89], [-3.51, 5.52, 45.14], [-2.04, 1.51, 45.15], [-2.78, 0.47, 43.46], [-3.5, 2.49, 43.3], [-2.06, 4.52, 43.29], [-2.77, 3.52, 41.42], [-3.47, 5.57, 41.5], [-2.05, 1.5, 41.49], [-2.77, 0.48, 39.69], [-0.61, 0.49, 39.69], [-4.93, 0.47, 39.69], [-2.77, 3.52, 37.88], [-3.48, 5.56, 37.88], [-2.06, 1.48, 37.88], [-2.77, 0.48, 36.07], [-0.61, 0.49, 36.07], [-2.06, 4.53, 36.07], [-2.77, 3.52, 34.27], [-3.48, 5.56, 34.27], [-2.06, 1.48, 34.27], [-2.77, 0.48, 32.46], [-0.61, 0.49, 32.46], [-2.06, 4.53, 32.46], [-2.85, 3.55, 30.7], [-3.61, 5.41, 30.83], [-2.03, 1.28, 30.56], [-2.6, 0.67, 28.58], [-0.39, 0.5, 28.56], [-2.09, 4.71, 28.93], [-2.7, 3.7, 27.21], [-3.42, 5.67, 26.91], [-2.01, 1.78, 27.01]], "largest_force_eV_per_A": 0.041}, "notes_on_the_results": {"warnings": ["The joined cell has rearranged, moving an atom of O in HfO₂ by 2.7 Å, and another search could end elsewhere.", "The crystals have begun to react or mix, and the values include that. These atoms have lost at least half of their shortest bonds to their own crystal, and are bonded to the other: 1 O of HfO₂ (from Hf to Zn)."]}, "run_times": ["structure search with the learned potential PET-MAD and D3 (135 atoms): 714 s on 16 vCPUs (AMD EPYC).", "r²SCAN+rVV10 potentials and edges of a bulk crystal in our DFT code, 2 runs (2 to 3 atoms): 4 to 7 s each on 16 vCPUs (AMD EPYC, Intel Xeon).", "HSE06 band edges of a bulk crystal in our DFT code, 2 runs (2 to 3 atoms): 8 to 26 s each on 16 vCPUs (Intel Xeon).", "r²SCAN+rVV10 relaxation of a slab in our DFT code, 3 runs (36 to 135 atoms): 22 to 756 s each on 16 vCPUs (AMD EPYC).", "r²SCAN+rVV10 single point of a slab in our DFT code, 3 runs (36 to 135 atoms): 35 to 246 s each on 16 vCPUs (AMD EPYC, Intel Xeon)."]}